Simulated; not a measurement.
{"material": "R3m InSe(0001) on Pnma SrV₂O₆(001)", "family": "junctions of semiconductors and insulators", "design": {"substrate": "SrV2O6", "film": "InSe R3m", "fit": 1}, "method": "One abrupt interface between two stoichiometric slabs in vacuum, at 0 K, with the film strained to the substrate. Indices are on the axes of each space group's standard setting. Each crystal was relaxed beforehand in r²SCAN+rVV10 in VASP. The learned potential PET-MAD ranked its faces and endings, and with D3 chose the arrangement, and but for magnetic metals and some other magnets set the film's thinning and inner displacements and each slab's far face, which DFT holds as they are. r²SCAN+rVV10 in our DFT code (PAW, 480 eV, dipole correction) relaxed up to 6 Å on each side of the interface, and the same atoms of each slab alone, for up to three pairs of endings. The values are those of the pair with the highest work of separation less the cost of its two cuts, which is the potential's less what the bare slabs gain in DFT. Band edges are those of the unstrained bulk crystals in HSE06, plus any spin–orbit shift from r²SCAN in VASP, lined up by the atoms' potentials in each slab's middle, and followed to the interface along any field there.", "check_against_measurements": {"summary": "The valence offsets were compared with published measurements on 103 pairs, whatever face was measured, and the conduction offsets on 40, many of them derived from measured gaps. They were 0.91 and 0.93 eV off (root mean square). Half of the valence offsets were within 0.38 eV, but 19 missed by over 1 eV, and the worst by 3.9 eV. Sorted afterwards, those with a face that is said to be made neutral by a partly filled plane, or with a warning of a field, did no better than predicting no change, and those with a gap of over 6 eV were about 1.2 eV off. The work and the dipole are unchecked. About a fifth of the library was added after this comparison: most of its magnets, ordered alloys and semimetals, every crystal of over 24 atoms, and those with Pr, Nd or a noble gas.", "properties": {"valence offset": {"bar": "missed, with a mean error in a change of 0.92 eV, against a bar of 0.35 and 1.76 for predicting no change", "least_change_taken_as_resolved": "0.95 eV"}, "conduction offset": {"bar": "missed, with a mean error in a change of 0.70 eV, against a bar of 0.35 and 1.42 for predicting no change", "least_change_taken_as_resolved": "0.95 eV"}}}, "known_limit": "Our DFT code often warns that a k-mesh, which is shifted off Γ, lacks the crystal's symmetry. For 107 bulk crystals with that warning, the HSE06 gaps were within 0.1 eV of VASP's. Its effect on the slabs is untested.", "warnings": ["Only those faces of SrV₂O₆ that have small cells were tried, so it may have one of lower energy.", "Nothing tests how far the two crystals would react in time, or whether this interface could be grown. Other faces, endings or oxygen contents can give very different values."], "substrate": {"formula": "SrV2O6", "space_group": "Pnma", "lattice_lengths_A": [9.663, 3.646, 12.536], "face": "(001)", "cells_in_the_ending": 1, "outer_planes_before_relaxing": "O, VO₂ at 0.7 Å, SrVO at 1.2 Å, O at 2.4 Å", "on_the_relaxed_bare_face": "each element's outermost atom lies at a depth of 0.0 Å for O, 0.7 Å for V and 1.2 Å for Sr", "hse06_gap_eV": 4.21, "r2scan_rvv10_gap_without_spin_orbit_coupling_eV": 2.97, "spin_orbit_coupling_included": true, "bare_ionisation_energy_eV": 8.21, "bare_electron_affinity_eV": 4.0}, "film": {"formula": "InSe", "space_group": "R3m", "lattice_lengths_A": [4.022, 4.022, 25.297], "face": "(0001)", "cells_in_the_ending": 1, "outer_planes_before_relaxing": "Se, In at 1.3 Å", "on_the_relaxed_bare_face": "each element's outermost atom lies at a depth of 0.0 Å for Se and 1.3 Å for In", "note": "The lattice lengths are the unstrained crystal's, and the bare levels the strained film's.", "hse06_gap_eV": 1.12, "r2scan_rvv10_gap_without_spin_orbit_coupling_eV": 0.8, "spin_orbit_coupling_included": true, "bare_ionisation_energy_eV": 5.68, "bare_electron_affinity_eV": 4.55}, "fit": "5 cells of InSe(0001) on 2 of SrV₂O₆(001), with [10-10] along [010], in 70.5 Å² and 168 atoms; the film is strained by +4.7% and −3.9% in the plane and −0.2% along its normal", "values": {"valence_offset_eV": 2.58, "conduction_offset_eV": -0.5, "work_of_separation_J_per_m2": 0.25, "shortest_distance_across_A": 3.11, "interface_dipole_eV": 0.05, "alignment": "straddling (type I), with the lower conduction edge in InSe and the higher valence edge in InSe"}, "standard_errors": {}, "definitions": {"valence_offset_eV": "The film's valence edge less the substrate's.", "conduction_offset_eV": "The film's conduction edge less the substrate's.", "work_of_separation_J_per_m2": "The energy to part the interface into two relaxed slabs, with the film still strained.", "shortest_distance_across_A": "The shortest distance between an atom of the substrate and one of the film.", "interface_dipole_eV": "How far joining raises the film's levels against the substrate's, from where a common vacuum level puts them."}, "search": ["the learned potential PET-MAD, with D3's dispersion, relaxed 32 placings, and has a work of separation of 0.26 J/m² for this one", "SrV₂O₆ ends, before relaxing and in one cell of its face, in O, VO₂ at 0.7 Å, SrVO at 1.2 Å, O at 2.4 Å", "InSe ends, before relaxing and in one cell of its face, in Se, In at 1.3 Å"], "other_endings": [], "bonding": "shortest distance across 3.11 Å (Se–O, the film's atom first); contacts within 1.17 times their covalent radii and 0.7 Å of both atoms' shortest: none", "structure": {"cell_A": [[-7.292, 0.0, 0.0], [-3.646, -9.663, 0.0], [0.0, 0.0, 56.0]], "symbols": "O O V O O Sr V O O O O V Sr O O V O O O O V O O Sr V O O O O V Sr O O V O O O O V O O Sr V O O O O V Sr O O V O O O O V O O Sr V O O O O V Sr O O V O O O O V O O Sr V O O O O V Sr O O V O O O O V O O Sr V O O O O V Sr O O V O O Se In In Se Se In In Se Se In In Se Se In In Se Se In In Se Se In In Se Se In In Se Se In In Se Se In In Se Se In In Se Se In In Se Se In In Se Se In In Se Se In In Se Se In In Se", "substrate_atoms": 108, "positions_from_the_learned_potential_A": [[-6.38, -3.91, 6.7], [-4.56, -1.82, 7.1], [-6.38, -2.41, 7.41], [-6.38, -0.29, 7.43], [-4.55, -7.94, 7.47], [-6.38, -6.16, 7.89], [-4.55, -9.6, 7.85], [-6.38, -2.7, 9.0], [-4.56, -5.14, 9.36], [-4.55, -0.17, 9.48], [-6.38, -7.54, 9.9], [-4.56, -4.8, 10.97], [-6.38, -1.24, 11.01], [-4.56, -3.16, 11.21], [-6.38, -5.14, 11.44], [-6.38, -7.19, 11.47], [-4.56, -6.7, 11.76], [-6.38, -8.67, 12.28], [-4.56, -1.0, 12.84], [-6.38, -2.95, 13.38], [-4.56, -2.47, 13.67], [-4.56, -4.52, 13.67], [-6.38, -6.52, 13.89], [-4.56, -8.39, 14.08], [-6.38, -4.86, 14.14], [-4.56, -2.1, 15.25], [-6.38, -9.4, 15.62], [-6.38, -4.57, 15.76], [-4.56, -6.93, 16.14], [-6.38, -0.03, 17.24], [-4.56, -3.56, 17.31], [-6.38, -1.68, 17.5], [-4.56, -9.35, 17.71], [-4.56, -7.3, 17.71], [-6.38, -7.78, 18.0], [-4.56, -5.83, 18.55], [-6.38, -3.83, 19.1], [-4.56, -1.87, 19.64], [-6.38, -2.36, 19.93], [-6.38, -0.31, 19.97], [-4.56, -8.0, 20.18], [-6.38, -6.08, 20.34], [-4.55, -9.64, 20.44], [-6.37, -2.72, 21.49], [-4.55, -5.02, 21.9], [-4.56, -0.31, 22.06], [-6.35, -7.56, 22.34], [-4.56, -4.78, 23.53], [-6.37, -1.33, 23.51], [-4.56, -3.13, 23.92], [-6.39, -5.14, 23.95], [-6.38, -7.24, 23.92], [-4.56, -6.68, 24.26], [-6.43, -8.72, 24.68], [-2.73, -3.91, 6.7], [-0.91, -1.82, 7.1], [-2.73, -2.41, 7.41], [-2.73, -0.29, 7.43], [-8.2, -7.94, 7.47], [-2.73, -6.16, 7.89], [-8.2, -9.6, 7.85], [-2.73, -2.7, 9.0], [-8.2, -5.14, 9.36], [-0.91, -0.17, 9.48], [-10.02, -7.54, 9.9], [-8.2, -4.8, 10.97], [-2.73, -1.24, 11.01], [-8.2, -3.16, 11.21], [-2.73, -5.14, 11.44], [-2.74, -7.19, 11.47], [-8.2, -6.7, 11.76], [-10.03, -8.67, 12.28], [-0.91, -1.0, 12.84], [-2.73, -2.95, 13.38], [-8.2, -2.47, 13.67], [-8.2, -4.52, 13.67], [-2.73, -6.52, 13.89], [-8.2, -8.39, 14.08], [-2.73, -4.86, 14.14], [-0.91, -2.1, 15.25], [-10.03, -9.4, 15.62], [-2.73, -4.57, 15.76], [-8.2, -6.93, 16.14], [-2.73, -0.03, 17.24], [-8.2, -3.56, 17.31], [-2.73, -1.68, 17.5], [-8.2, -9.35, 17.71], [-8.2, -7.3, 17.71], [-10.03, -7.78, 18.0], [-8.2, -5.83, 18.55], [-2.73, -3.83, 19.1], [-0.91, -1.87, 19.65], [-2.74, -2.36, 19.93], [-2.74, -0.31, 19.97], [-8.2, -8.0, 20.19], [-2.74, -6.09, 20.35], [-8.2, -9.64, 20.43], [-2.74, -2.72, 21.49], [-8.2, -5.02, 21.86], [-0.91, -0.31, 22.06], [-10.06, -7.57, 22.34], [-8.2, -4.78, 23.48], [-2.74, -1.33, 23.51], [-8.2, -3.12, 23.86], [-2.73, -5.14, 23.95], [-2.74, -7.25, 23.92], [-8.2, -6.67, 24.18], [-9.99, -8.72, 24.7], [-7.08, -8.86, 49.3], [-5.8, -6.93, 48.04], [-5.8, -6.93, 45.25], [-7.08, -1.13, 43.99], [-5.85, -6.93, 40.88], [-4.57, -8.86, 39.63], [-4.58, -8.86, 36.84], [-5.87, -6.93, 35.58], [-4.63, -8.86, 32.47], [-3.35, -6.93, 31.22], [-6.99, -4.99, 28.44], [-4.62, -8.87, 27.16], [-7.08, -1.13, 49.3], [-9.45, -8.86, 48.04], [-9.44, -8.86, 45.25], [-3.44, -3.06, 43.99], [-9.49, -8.86, 40.88], [-4.57, -1.13, 39.63], [-4.58, -1.13, 36.84], [-9.51, -8.86, 35.58], [-4.63, -1.13, 32.47], [-7.0, -8.87, 31.2], [-3.36, -6.95, 28.44], [-4.63, -1.14, 27.14], [-7.08, -4.99, 49.3], [-5.8, -3.06, 48.04], [-5.8, -3.06, 45.25], [-3.44, -6.93, 43.99], [-5.85, -3.06, 40.88], [-4.57, -5.0, 39.63], [-4.58, -4.99, 36.84], [-5.87, -3.06, 35.58], [-4.63, -5.0, 32.47], [-3.35, -3.06, 31.21], [-6.99, -1.11, 28.42], [-4.63, -5.0, 27.19], [-3.44, -3.06, 49.3], [-2.16, -1.13, 48.04], [-2.15, -1.13, 45.25], [-7.08, -4.99, 43.99], [-2.2, -1.13, 40.88], [-8.21, -3.06, 39.63], [-8.23, -3.06, 36.84], [-2.22, -1.13, 35.58], [-8.28, -3.06, 32.47], [-6.99, -1.13, 31.22], [-6.96, -8.87, 28.41], [-8.27, -3.06, 27.17], [-3.44, -6.93, 49.3], [-2.16, -5.0, 48.04], [-2.15, -4.99, 45.25], [-7.08, -8.86, 43.99], [-2.2, -5.0, 40.88], [-8.21, -6.93, 39.63], [-8.23, -6.93, 36.84], [-2.22, -4.99, 35.58], [-8.28, -6.93, 32.47], [-6.99, -5.0, 31.22], [-3.35, -3.07, 28.41], [-8.28, -6.93, 27.25]], "relaxed_positions_A": [[-6.38, -3.91, 6.7], [-4.56, -1.82, 7.1], [-6.38, -2.41, 7.41], [-6.38, -0.29, 7.43], [-4.55, -7.94, 7.47], [-6.38, -6.16, 7.89], [-4.55, -9.6, 7.85], [-6.38, -2.7, 9.0], [-4.56, -5.14, 9.36], [-4.55, -0.17, 9.48], [-6.38, -7.54, 9.9], [-4.56, -4.8, 10.97], [-6.38, -1.24, 11.01], [-4.56, -3.16, 11.21], [-6.38, -5.14, 11.44], [-6.38, -7.19, 11.47], [-4.56, -6.7, 11.76], [-6.38, -8.67, 12.28], [-4.56, -1.0, 12.84], [-6.38, -2.95, 13.38], [-4.56, -2.47, 13.67], [-4.56, -4.52, 13.67], [-6.38, -6.52, 13.89], [-4.56, -8.39, 14.08], [-6.38, -4.86, 14.14], [-4.56, -2.1, 15.25], [-6.38, -9.4, 15.62], [-6.38, -4.57, 15.76], [-4.56, -6.93, 16.14], [-6.38, -0.03, 17.24], [-4.56, -3.56, 17.31], [-6.38, -1.68, 17.5], [-4.56, -9.35, 17.71], [-4.56, -7.3, 17.71], [-6.38, -7.78, 18.0], [-4.56, -5.83, 18.55], [-6.38, -3.83, 19.1], [-4.56, -1.88, 19.64], [-6.38, -2.36, 19.93], [-6.38, -0.32, 19.96], [-4.56, -8.0, 20.16], [-6.38, -6.08, 20.35], [-4.56, -9.64, 20.43], [-6.37, -2.72, 21.5], [-4.56, -5.0, 21.88], [-4.56, -0.3, 22.05], [-6.35, -7.57, 22.32], [-4.56, -4.78, 23.51], [-6.37, -1.34, 23.54], [-4.56, -3.13, 23.89], [-6.39, -5.14, 23.93], [-6.38, -7.25, 23.9], [-4.56, -6.67, 24.24], [-6.43, -8.72, 24.67], [-2.73, -3.91, 6.7], [-0.91, -1.82, 7.1], [-2.73, -2.41, 7.41], [-2.73, -0.29, 7.43], [-8.2, -7.94, 7.47], [-2.73, -6.16, 7.89], [-8.2, -9.6, 7.85], [-2.73, -2.7, 9.0], [-8.2, -5.14, 9.36], [-0.91, -0.17, 9.48], [-10.02, -7.54, 9.9], [-8.2, -4.8, 10.97], [-2.73, -1.24, 11.01], [-8.2, -3.16, 11.21], [-2.73, -5.14, 11.44], [-2.74, -7.19, 11.47], [-8.2, -6.7, 11.76], [-10.03, -8.67, 12.28], [-0.91, -1.0, 12.84], [-2.73, -2.95, 13.38], [-8.2, -2.47, 13.67], [-8.2, -4.52, 13.67], [-2.73, -6.52, 13.89], [-8.2, -8.39, 14.08], [-2.73, -4.86, 14.14], [-0.91, -2.1, 15.25], [-10.03, -9.4, 15.62], [-2.73, -4.57, 15.76], [-8.2, -6.93, 16.14], [-2.73, -0.03, 17.24], [-8.2, -3.56, 17.31], [-2.73, -1.68, 17.5], [-8.2, -9.35, 17.71], [-8.2, -7.3, 17.71], [-10.03, -7.78, 18.0], [-8.2, -5.83, 18.55], [-2.73, -3.83, 19.1], [-0.91, -1.88, 19.65], [-2.74, -2.36, 19.93], [-2.74, -0.32, 19.96], [-8.2, -8.0, 20.17], [-2.74, -6.08, 20.35], [-8.2, -9.64, 20.43], [-2.75, -2.72, 21.5], [-8.2, -5.0, 21.83], [-0.91, -0.3, 22.06], [-10.06, -7.58, 22.32], [-8.2, -4.78, 23.46], [-2.74, -1.34, 23.54], [-8.2, -3.12, 23.83], [-2.73, -5.14, 23.93], [-2.74, -7.25, 23.9], [-8.21, -6.66, 24.15], [-9.99, -8.72, 24.67], [-7.08, -8.86, 49.32], [-5.8, -6.92, 48.06], [-5.79, -6.92, 45.27], [-7.08, -1.12, 44.02], [-5.84, -6.93, 40.91], [-4.56, -8.86, 39.65], [-4.58, -8.85, 36.86], [-5.86, -6.92, 35.6], [-4.63, -8.86, 32.5], [-3.35, -6.93, 31.24], [-6.98, -4.98, 28.46], [-4.61, -8.86, 27.2], [-7.08, -1.13, 49.32], [-9.44, -8.86, 48.06], [-9.44, -8.85, 45.27], [-3.43, -3.06, 44.02], [-9.49, -8.86, 40.91], [-4.56, -1.13, 39.65], [-4.58, -1.12, 36.86], [-9.51, -8.85, 35.6], [-4.63, -1.13, 32.5], [-6.99, -8.86, 31.22], [-3.35, -6.93, 28.47], [-4.63, -1.13, 27.15], [-7.08, -4.99, 49.32], [-5.8, -3.06, 48.06], [-5.79, -3.06, 45.27], [-3.43, -6.92, 44.02], [-5.84, -3.06, 40.91], [-4.56, -4.99, 39.65], [-4.58, -4.99, 36.86], [-5.86, -3.06, 35.6], [-4.63, -4.99, 32.5], [-3.35, -3.06, 31.24], [-6.98, -1.11, 28.47], [-4.62, -5.0, 27.19], [-3.43, -3.06, 49.32], [-2.15, -1.13, 48.06], [-2.15, -1.12, 45.27], [-7.08, -4.99, 44.02], [-2.2, -1.13, 40.91], [-8.21, -3.06, 39.65], [-8.22, -3.06, 36.86], [-2.22, -1.12, 35.6], [-8.27, -3.06, 32.5], [-6.98, -1.13, 31.25], [-6.97, -8.87, 28.43], [-8.27, -3.05, 27.2], [-3.43, -6.92, 49.32], [-2.15, -4.99, 48.06], [-2.15, -4.99, 45.27], [-7.08, -8.85, 44.02], [-2.2, -4.99, 40.91], [-8.21, -6.93, 39.65], [-8.22, -6.92, 36.86], [-2.22, -4.99, 35.6], [-8.27, -6.93, 32.5], [-6.99, -4.99, 31.24], [-3.35, -3.06, 28.45], [-8.27, -6.92, 27.25]], "largest_force_eV_per_A": 0.046}, "run_times": ["structure search with the learned potential PET-MAD and D3 (168 atoms): 287 s on 16 vCPUs (AMD EPYC).", "r²SCAN+rVV10 potentials and edges of a bulk crystal in our DFT code, 2 runs (4 to 36 atoms): 8 to 26 s each on 16 vCPUs (Intel Xeon).", "HSE06 band edges of a bulk crystal in our DFT code (36 atoms): 17 s on 60 vCPUs (AMD EPYC).", "HSE06 band edges of a bulk crystal in our DFT code (4 atoms): 13 s on 16 vCPUs (AMD EPYC).", "r²SCAN+rVV10 relaxation of a slab in our DFT code, 3 runs (60 to 168 atoms): 65 to 717 s each on 16 vCPUs (AMD EPYC, Intel Xeon).", "r²SCAN+rVV10 single point of a slab in our DFT code, 3 runs (60 to 168 atoms): 74 to 308 s each on 16 vCPUs (AMD EPYC, Intel Xeon)."]}